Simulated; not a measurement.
{"material": "amorphous Si₆₀Sr₄₀ oxide", "family": "silicate, aluminate and oxynitride glasses", "design": {"Al": 0, "Mg": 0, "Sr": 40, "La": 0, "Y": 0, "Sc": 0, "Ta": 0, "Ti": 0, "nitrogen": 0}, "nominal_atomic_percent": {"Si": 23.08, "Sr": 15.38, "O": 61.54}, "method": "One small cell of this glass, which a learned potential quenched from the melt. r²SCAN in the DFT code relaxed the atoms without spin, in a cell whose volume the potential had set, and HSE06 was run on the result. A gap lies between a cell's highest filled and lowest empty levels at Γ, so tail and defect states count. The formation energy is from the elements' crystals and O₂ and N₂ molecules, with no correction. The quench is many orders of magnitude faster than any real melt's, and the glass has no hydrogen or pores, so a deposited film may be denser or lighter. This composition may crystallise or unmix when it is really melted.", "check_against_measurements": "None of these values has been checked against measurements.", "atoms_in_the_cell": {"O": 48, "Si": 18, "Sr": 12}, "shows_crystalline_order": false, "formation_energy_ev_per_atom": -3.096, "r2scan_gap_ev": 4.479, "hse06_gap_ev": 5.551, "relaxation": {"converged": true, "steps": 7, "energy_change_ev": -0.145, "largest_force_left_ev_per_angstrom": 0.051}, "structure_from_the_learned_potential": {"cubic_cell_side_angstrom": 10.554, "positions_angstrom": {"O": [[6.226, 8.332, 5.59], [8.778, 1.626, 2.555], [4.604, 0.124, 2.125], [8.437, 9.163, 4.25], [8.042, 6.004, 5.082], [4.266, 9.748, 9.28], [0.04, 2.752, 7.652], [7.622, 10.314, 6.603], [3.838, 3.394, 8.705], [1.283, 8.277, 2.128], [9.339, 6.587, 1.724], [10.07, 9.763, 0.879], [2.631, 6.926, 6.908], [6.084, 7.47, 8.825], [6.873, 7.859, 1.552], [1.421, 3.09, 9.899], [7.476, 5.77, 0.043], [2.056, 5.753, 2.177], [6.191, 4.914, 8.411], [3.921, 7.614, 2.583], [1.314, 0.274, 2.507], [8.439, 6.451, 8.325], [7.853, 0.317, 10.486], [3.006, 2.216, 2.964], [2.508, 1.088, 8.662], [5.412, 2.691, 2.161], [2.38, 7.042, 9.637], [0.411, 2.19, 4.064], [7.175, 5.333, 2.523], [9.508, 3.644, 9.979], [9.006, 8.226, 6.52], [0.644, 5.58, 5.626], [10.241, 0.978, 9.451], [3.375, 5.087, 5.217], [9.251, 9.098, 9.004], [2.071, 7.332, 4.395], [3.505, 1.925, 0.411], [8.756, 3.819, 4.038], [6.083, 2.724, 9.808], [2.387, 0.686, 4.991], [8.751, 1.608, 5.303], [0.256, 7.134, 8.148], [6.193, 0.717, 4.545], [2.005, 9.895, 0.122], [1.878, 9.206, 8.1], [4.752, 5.012, 0.088], [6.445, 2.095, 6.753], [6.039, 4.394, 4.638]], "Si": [[2.728, 10.093, 9.227], [10.491, 2.63, 9.243], [1.775, 1.338, 3.643], [7.714, 8.93, 5.656], [2.388, 7.2, 2.762], [9.301, 10.342, 10.104], [7.76, 6.54, 1.494], [9.33, 7.8, 8.038], [6.99, 6.208, 9.109], [7.199, 1.119, 5.737], [2.149, 6.079, 5.531], [2.865, 2.414, 9.585], [1.05, 9.711, 1.396], [1.862, 7.534, 8.223], [4.235, 1.656, 1.875], [7.461, 4.886, 4.102], [5.21, 4.012, 9.484], [9.312, 2.273, 3.892]], "Sr": [[6.181, 0.576, 8.753], [7.302, 10.202, 2.334], [0.509, 0.635, 6.712], [9.381, 4.577, 6.693], [4.604, 7.781, 0.165], [9.952, 7.234, 4.047], [0.578, 5.604, 0.255], [4.44, 4.871, 2.516], [4.48, 2.707, 5.343], [7.646, 3.093, 0.953], [5.379, 6.252, 6.364], [4.38, 9.506, 4.237]]}}, "structure_relaxed_by_dft": {"cubic_cell_side_angstrom": 10.554, "positions_angstrom": {"O": [[6.215, 8.312, 5.547], [8.755, 1.559, 2.554], [4.533, 0.133, 2.157], [8.443, 9.18, 4.252], [8.127, 6.014, 5.04], [4.285, 9.732, 9.267], [0.02, 2.73, 7.66], [7.567, 10.307, 6.601], [3.837, 3.455, 8.781], [1.336, 8.274, 2.072], [9.363, 6.579, 1.751], [10.09, 9.696, 0.838], [2.635, 6.977, 6.909], [6.146, 7.443, 8.826], [6.896, 7.869, 1.511], [1.405, 3.063, 9.899], [7.543, 5.754, 0.041], [2.057, 5.758, 2.235], [6.231, 4.883, 8.436], [3.947, 7.603, 2.577], [1.233, 0.27, 2.502], [8.475, 6.394, 8.311], [7.86, 0.28, 10.499], [2.92, 2.2, 3.001], [2.575, 1.109, 8.659], [5.334, 2.708, 2.292], [2.367, 7.052, 9.625], [0.352, 2.157, 4.108], [7.158, 5.374, 2.52], [9.501, 3.58, 10.027], [8.949, 8.207, 6.519], [0.692, 5.605, 5.59], [10.225, 0.935, 9.424], [3.44, 5.199, 5.173], [9.202, 9.058, 9.004], [2.085, 7.416, 4.391], [3.513, 1.951, 0.44], [8.749, 3.801, 3.939], [6.078, 2.714, 9.882], [2.299, 0.608, 4.975], [8.671, 1.636, 5.298], [0.263, 7.175, 8.081], [6.16, 0.702, 4.528], [2.051, 9.949, 0.119], [1.884, 9.243, 8.109], [4.831, 5.067, 0.119], [6.364, 2.071, 6.746], [6.096, 4.424, 4.654]], "Si": [[2.764, 10.118, 9.22], [10.477, 2.596, 9.259], [1.7, 1.308, 3.651], [7.695, 8.934, 5.644], [2.409, 7.217, 2.761], [9.296, 10.304, 10.101], [7.784, 6.555, 1.477], [9.312, 7.777, 8.025], [7.032, 6.177, 9.116], [7.139, 1.104, 5.741], [2.184, 6.142, 5.514], [2.871, 2.432, 9.607], [1.066, 9.707, 1.364], [1.855, 7.569, 8.225], [4.173, 1.673, 1.93], [7.503, 4.911, 4.075], [5.239, 4.02, 9.531], [9.26, 2.236, 3.875]], "Sr": [[6.199, 0.587, 8.763], [7.242, 10.191, 2.345], [0.441, 0.621, 6.706], [9.428, 4.564, 6.649], [4.633, 7.743, 0.142], [9.983, 7.269, 4.023], [0.604, 5.582, 0.323], [4.49, 4.974, 2.541], [4.557, 2.7, 5.157], [7.64, 3.122, 1.019], [5.435, 6.237, 6.39], [4.326, 9.471, 4.246]]}}, "run_times": ["a learned potential's quench at 7 K/ps in LAMMPS, 4 melts to a run, 4 runs (398 to 400 atoms): 3,935 to 3,970 s each on 4 vCPUs (AMD EPYC).", "a learned potential's quench of 6 small cells in LAMMPS (78 atoms): 202 s on 4 vCPUs (AMD EPYC).", "r²SCAN relaxation, 6 runs (78 atoms): 31 to 160 s each on 16 vCPUs (AMD EPYC, Intel Xeon).", "r²SCAN single point, 6 runs (78 atoms): 5 to 12 s each on 16 vCPUs (AMD EPYC, Intel Xeon).", "HSE06 single point, 6 runs (78 atoms): 21 to 66 s each on 16 vCPUs (Intel Xeon)."]}